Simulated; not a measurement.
{"film": "amorphous In–Zn oxide (In:Zn = 1:2)", "defect": "one added F", "series": "Added F atoms in amorphous In–Zn oxide (In:Zn = 1:2), from site to site", "method": "Plane-wave PAW DFT in our DFT code, at the one k-point (¼, ¼, ¼) and at the film's own fixed lattice. r²SCAN found the structures, with the middle of a smooth cutoff at 330 eV in the searches and then at 540 eV. HSE06, DD-PBE0 and HISS are single points at those structures, at 510 eV. DD-PBE0 has 1/ε∞ = 0.249 of exact exchange, by the film's calculated ε∞, and HISS is a double range-separated hybrid. An even number of electrons was relaxed without spin, and then tested for a lower magnetic state in r²SCAN, but not in the hybrids. \"HSE06, relaxed\" is no single point, but has each structure converged again in HSE06. At each charge DFT relaxed starting structures about the site. Where a first round of those gave a form of the wanted sort, with an even number of electrons, a learned potential proposed more. The lowest form of that sort was taken, which needn't be the lowest in the cell. Where hops were searched, it then settled, step by step, into any lower minimum that it reaches with its charge kept, either over less than 0.2 eV or, if that minimum is no hop away, by a way no higher than its lowest hop. The film wasn't annealed about it. Only the ion F⁻ was searched, between the film's atoms or in the place of an O that it pushes out. The first starts lay within about 3.5 Å of the chosen O, and were followed wherever they relaxed to. A hop moves the defect by over 1.5 Å, or changes which anions are bonded to each other. It keeps its charge all the way, and in r²SCAN has a barrier back of at least 0.15 eV. Ways on which the charge leaves for a band weren't aimed at, and don't count. A move of under 2.5 Å counts only if the ion both loses a metal and gains one. Changing places with an O was hardly searched. A hop may only cross the void that it's in, and leaving that can take several times as much, so the lowest doesn't show how mobile it is. A hop's barrier is r²SCAN's highest saddle over the start, with no zero-point energy or correction for images. Where it has several, those within 0.1 eV of that one were tested too, and some lower ones, as where its prefactor is large. Its rate adds the waiting time over any of them that lengthens the wait by a quarter or more in some method. An untested one may still be the slowest. A rate is along that one way, and counts no time in any minimum but the start. A hop's end may fall further. A single hop may be undone, so these aren't the activation energies of diffusion. Climbing-image nudged elastic bands (NEBs) ran towards the likeliest neighbouring minima. A saddle was sought at each hump, and any that converged was relaxed down both sides, until saddles, or NEBs with no hump, joined the two ends, or a few rounds had run. The lowest hops found are given, with each sort of end in turn. Rates are from harmonic transition-state theory with quantum modes and no thermal expansion, times Skodje and Truhlar's tunnelling factor for a parabolic barrier. A prefactor is one saddle's rate divided by exp(−barrier/kT), so it includes the zero-point energy, which the barrier leaves out. Every method's rate has r²SCAN's prefactor, in which any other mode within 15 cm⁻¹ of zero counts as 15. The modes are the whole cell's, at the lower cutoff. Structures and charges are r²SCAN's. A way that was still unjoined after a few rounds of NEBs was dropped, unless those put it under every joined hop, in which case more were run. In, Ga and Zn count as bonded to O, F or N within 2.65, 2.35 and 2.5 Å, and to Cl within 0.35 more. Two anions are bonded within 2.1 Å, or 2.3 with Cl. A metal's count of O leaves out an added O₂. Its bond to O is broken or made if it passes that length by 0.15 Å on both sides.", "film's_making": "The film is modelled by 7 cubic, periodic and stoichiometric cells of 156 atoms, with no surface and no hydrogen of their own. A learned potential cooled each from a melt, at 10 K/ps from 1,900 to 700 K, at no pressure. 1 more of this film's cells was dropped for beginning to crystallise. r²SCAN relaxed the cells to zero pressure, though a cube keeps a shear stress of about 1 GPa, and aged them: it put a vacancy (neutral, and +2) or a proton at each O, or a hydride beside each metal atom, relaxed, undid that and relaxed again, and kept any form that was over 0.04 eV lower with no O–O or metal–metal bond. A wider search can still find lower ones. A sputtered or ALD film isn't made so, and its structure may differ.", "known_errors": "At 14 sites of seven such defects in two compositions, r²SCAN's search was repeated with about twice the starts and paths. Two, of F and Cl in an O's place, found lower starts and hadn't ended. Of the others' 14 lowest barriers, eight stayed within 0.05 eV, and six fell, by 3 to 23%, so a lower hop is often missed. Converged again in cells four times as large, in r²SCAN at the lower cutoff, 13 barriers moved by 0.06 eV (root mean square; 4% of their mean), and one of them by about 20%. Another, which moves 26 atoms, didn't converge there. At the same structures, 94 r²SCAN barriers, none of them O₂'s, differed in VASP by 0.05 eV (root mean square; 4% of their mean), and the oxide ion's by 9%. Against the RPA at the same structures, 131 barriers of F, Cl, N₂ and the oxide ion differed by 8% in r²SCAN, 4% in HSE06, 5% in DD-PBE0 and 14% in HISS (root mean squares, over their mean of 1.3 eV). These defects' prefactors weren't tested, and nor was the harmonic approximation.", "lab_check": "We know of no measured barrier or rate that is surely this defect's, so these values are unchecked.", "cell": {"atoms": "In24 Zn48 O84", "side_Å": 12.48, "film's_density_g/cm³": 6.17}, "site": "cell 4, site 146, an O that was chosen at random, apart from its cell's others", "charges": [{"charge": "−1", "start": {"it_is": "a fluoride ion", "its_anions": [{"atom": "F", "its_metals_(and_how_many_O_each_has)": "In at 2.23 Å (5 O), Zn at 2.32 Å (4 O), In at 2.53 Å (5 O), In at 2.56 Å (5 O)", "Bader_charge_e": -0.82}]}, "search": "21 relaxations at neighbouring places, 22 NEBs and 28 saddles, some of which may be the same", "hops": [{"hop": "F moves to another place", "its_move_Å": 3.91, "its_metals": {"kept": "none", "lost": "In3Zn", "gained": "In2"}, "saddles_on_the_way": 1, "film's_change": {"furthest_move": "F by 3.91 Å", "move_over_0.5_Å": "1 F, 2 O and 1 Zn", "bonds_broken": "3 In–O", "bonds_made": "2 Zn–O"}, "saddle": {"its_unstable_mode_moves_most": "F", "its_anions": [{"atom": "F", "its_metals_(and_how_many_O_each_has)": "In at 2.11 Å (5 O), In at 2.18 Å (5 O)", "Bader_charge_e": -0.81}], "atoms_within_3.5_Å_of_the_moving_F_xyz": "F 0.00 0.00 0.00; In -1.87 0.95 -0.18; In 1.40 -1.10 -1.25; O 2.46 0.50 -0.20; O -2.10 -1.33 0.57; O 1.11 -2.31 0.43; O -0.44 2.21 -1.30; Zn 2.12 -0.19 1.53; Zn 1.47 2.02 -0.95; In -0.62 -1.98 1.84; O -1.74 1.31 1.87; O 0.71 -0.60 2.84; O 0.64 -0.02 -2.99; In -0.01 1.45 3.02", "imaginary_wavenumber_cm⁻¹": 58}, "end": {"it_is": "a fluoride ion", "its_anions": [{"atom": "F", "its_metals_(and_how_many_O_each_has)": "In at 2.11 Å (4 O), In at 2.12 Å (5 O)", "Bader_charge_e": -0.8}]}, "end_over_the_start_eV": {"r²SCAN": 1.0, "HSE06": 0.81, "DD-PBE0": 0.82, "HISS": 0.66}, "barrier_eV": {"r²SCAN": 1.23, "HSE06": 1.08, "DD-PBE0": 1.09, "HISS": 1.0, "HSE06, relaxed": 1.08}, "barrier's_range_across_methods": {"eV": 0.23, "percent_of_their_mean": 21}, "zero-point_change_eV": 0.06, "rates": {"100 °C": {"prefactor_THz": 0.13, "log10_of_the_rate_per_second": {"r²SCAN": -5.5, "HSE06": -3.5, "DD-PBE0": -3.6, "HISS": -2.4, "HSE06, relaxed": -3.5}, "range_in_decades": 3.1}, "250 °C": {"prefactor_THz": 0.17, "log10_of_the_rate_per_second": {"r²SCAN": -0.6, "HSE06": 0.8, "DD-PBE0": 0.7, "HISS": 1.6, "HSE06, relaxed": 0.8}, "range_in_decades": 2.2}, "400 °C": {"prefactor_THz": 0.19, "log10_of_the_rate_per_second": {"r²SCAN": 2.1, "HSE06": 3.2, "DD-PBE0": 3.1, "HISS": 3.8, "HSE06, relaxed": 3.2}, "range_in_decades": 1.7}}, "notes": ["At the end, relaxing in HSE06 led to another structure, with a move of 0.7 Å, so that has no value."]}, {"hop": "F moves to another place", "its_move_Å": 2.44, "its_metals": {"kept": "In2", "lost": "InZn", "gained": "Zn"}, "saddles_on_the_way": 1, "film's_change": {"furthest_move": "F by 2.44 Å", "move_over_0.5_Å": "1 F, 3 O and 1 Zn", "bonds_broken": "1 In–O and 2 Zn–O", "bonds_made": "1 In–O and 4 Zn–O"}, "saddle": {"its_unstable_mode_moves_most": "O", "its_anions": [{"atom": "F", "its_metals_(and_how_many_O_each_has)": "In at 2.12 Å (4 O), In at 2.28 Å (5 O), Zn at 2.31 Å (4 O), Zn at 2.46 Å (5 O)", "Bader_charge_e": -0.81}], "moving_O's_metals": "Zn at 1.88 Å (5 O), In at 2.11 Å (5 O), Zn at 2.38 Å (5 O), Zn at 2.43 Å (5 O)", "atoms_within_3.5_Å_of_the_moving_O_xyz": "O 0.00 0.00 0.00; Zn -1.26 -1.38 -0.07; In -0.36 2.08 -0.13; Zn 0.29 0.27 2.35; Zn 1.16 0.15 -2.14; Zn 1.68 -1.78 0.60; F -1.78 1.24 1.44; O 1.46 1.88 -1.25; O 2.13 -0.22 1.74; O 1.96 -1.46 -1.31; O 0.90 2.32 1.57; O -2.57 -0.55 -1.40; In 2.58 1.53 0.57; O 0.15 -3.01 0.90; Zn -1.98 1.01 -2.30; O -2.55 -1.65 1.40; O -0.31 0.63 -3.42", "imaginary_wavenumber_cm⁻¹": 121}, "end": {"it_is": "a fluoride ion", "its_anions": [{"atom": "F", "its_metals_(and_how_many_O_each_has)": "In at 2.16 Å (4 O), Zn at 2.22 Å (4 O), In at 2.34 Å (5 O)", "Bader_charge_e": -0.81}]}, "end_over_the_start_eV": {"r²SCAN": 1.17, "HSE06": 1.1, "DD-PBE0": 1.11, "HISS": 1.11}, "barrier_eV": {"r²SCAN": 1.34, "HSE06": 1.37, "DD-PBE0": 1.37, "HISS": 1.47, "HSE06, relaxed": 1.37}, "barrier's_range_across_methods": {"eV": 0.12, "percent_of_their_mean": 9}, "zero-point_change_eV": -0.01, "rates": {"100 °C": {"prefactor_THz": 13.0, "log10_of_the_rate_per_second": {"r²SCAN": -5.1, "HSE06": -5.4, "DD-PBE0": -5.5, "HISS": -6.7, "HSE06, relaxed": -5.4}, "range_in_decades": 1.7}, "250 °C": {"prefactor_THz": 13.0, "log10_of_the_rate_per_second": {"r²SCAN": 0.2, "HSE06": -0.1, "DD-PBE0": -0.1, "HISS": -1.0, "HSE06, relaxed": -0.1}, "range_in_decades": 1.2}, "400 °C": {"prefactor_THz": 13.0, "log10_of_the_rate_per_second": {"r²SCAN": 3.1, "HSE06": 2.9, "DD-PBE0": 2.8, "HISS": 2.1, "HSE06, relaxed": 2.9}, "range_in_decades": 0.9}}, "notes": ["At the end, relaxing in HSE06 led to another structure, with a move of 1.0 Å, so that has no value."]}], "barriers_of_the_other_hops_that_were_found,_in_r²SCAN_at_the_lower_cutoff_eV": [1.58, 1.68, 1.74, 1.83, 2.38]}], "note_on_the_runs": "A run of rough relaxations has up to four, with the time of all and the steps of the longest.", "run_times": ["rough r²SCAN relaxations of a search, in our DFT code, 6 runs (157 atoms): 100 to 849 s each on 4 vCPUs (AMD EPYC, Intel Xeon).", "rough r²SCAN bands, with their saddles and descents, in our DFT code, 22 runs (157 atoms): 228 to 4,967 s each on 4 vCPUs (AMD EPYC, AMD EPYC 9755, Intel Xeon).", "r²SCAN saddle search and single point, in our DFT code, 2 runs (157 atoms): 225 to 265 s each on 8 vCPUs (AMD EPYC 9755).", "single points in HSE06, DD-PBE0, HISS, with the search for lower states, in our DFT code, 4 runs (157 atoms): 36 to 38 s each on one H100.", "HSE06 saddle search and single point, in our DFT code, 2 runs (157 atoms): 24 to 26 s each on one H100.", "r²SCAN relaxation and single point, in our DFT code, 2 runs (157 atoms): 229 to 250 s each on 8 vCPUs (AMD EPYC 9755).", "HSE06 relaxation and single point, in our DFT code, 2 runs (157 atoms): 22 to 23 s each on one H100.", "the whole cell's rough r²SCAN force constants, by finite differences, in our DFT code, 3 runs (157 atoms): 157 to 165 s each on one H100."]}